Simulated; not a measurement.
{"formula": "Nb4SbS8", "space_group": "P6_3/mmc", "property": "orbital make-up of the electronic states", "method": {"name": "r²SCAN, with Löwdin's projections of the states", "program": "our DFT code", "known_error": "In our tests on 61 crystals, our DFT code and VASP agreed within 0.05 eV on a centre and 1 point on a share nine times in ten, but another choice of orbitals often changes a share by 10 to 60% of itself, and typically moves a centre by 0.1 eV, or by 0.3 for an early metal's d and 0.7 for a metal's p."}, "notes": ["Our DFT code projects the states on free atoms' orbitals, made orthogonal by Löwdin's method, and our own script averages over energy, so counts and shares are approximate.", "A shell's centre is the mean energy of the middle 80% of its filled states, over all its element's atoms, and its marks are the means around their 10% and 90% points. Its count includes its share of the bonds, so a formally empty shell has one too.", "Energies are from the Fermi level, and states are counted down to −17 eV. A shell may have gaps between its marks, so its centre is a mean and needn't be a level. Weight in a distant band can pull a mark far out, and the centre too.", "Densities of states are of both spins, and are converged to about 5%, except beside narrow peaks and in dips. Those at the Fermi level are averaged over about 0.1 eV, so beside a steep edge they take in its tail.", "The rest of the states lies in shells that aren't named, such as most elements' outer s, or in no orbital, as between the atoms. Most metals' empty p shells aren't projected on, so their neighbours' counts and shares take in part of that weight.", "These states are calculated without spin–orbit coupling, which would split Sb 5p."], "structure": {"cell": {"a": 6.733, "c": 13.753}, "sites": [["Nb", "2b", 0, 0, 0.25], ["Nb", "6h", 0.494, 0.988, 0.25], ["Sb", "2a", 0, 0, 0], ["S", "4f", "1/3", "2/3", 0.1346], ["S", "12k", 0.1685, 0.337, 0.638]], "relaxed_in": "r²SCAN", "starting_structure": "a guess, made by putting other elements into another crystal's structure, and relaxing or resizing it with learned potentials"}, "values": {"filled_shells": {"Nb 4d": {"electrons_per_atom": 4.1, "centre_eV": null, "lower_mark_eV": null, "upper_mark_eV": -0.4}, "Sb 5s": {"electrons_per_atom": 1.9, "centre_eV": -8.78, "lower_mark_eV": -13.8, "upper_mark_eV": -2.1}, "Sb 5p": {"electrons_per_atom": 2.2, "centre_eV": null, "lower_mark_eV": null, "upper_mark_eV": -1.7}, "S 3p": {"electrons_per_atom": 4.4, "centre_eV": -3.72, "lower_mark_eV": -5.8, "upper_mark_eV": -1.9}}, "states_at_the_fermi_level_per_eV_per_atom": 0.3, "mean_states_per_eV_per_atom_in_ranges_from_the_fermi_level": {"−1.5 to 0 eV": 0.41, "−0.3 to 0 eV": 0.36, "0 to 0.3 eV": 0.17, "0 to 1.5 eV": 0.14}, "shares_at_the_fermi_level_percent": {"Nb 4d": 76, "S 3p": 16, "Sb 5p": 3, "the rest": 4}, "states_at_the_fermi_level_per_eV_per_atom_of_its_element": {"Nb 4d": 0.73, "Sb 5s": 0.01, "Sb 5p": 0.13, "S 3p": 0.078}}, "ground_state": {"method": "r²SCAN", "program": "our DFT code", "energy_above_hull_meV_per_atom": 0, "magnetic_order": "none"}, "notes_on_the_results": {"notes": ["Part of Nb 4d lies far down, among the s bands, which pull its lower mark down to −9.2 eV, and can pull its centre too, which comes out at −3.03 eV, so neither is given as a value.", "Part of Sb 5p lies far down, among the s bands, which pull its lower mark down to −12.8 eV, and can pull its centre too, which comes out at −5.55 eV, so neither is given as a value.", "Within 1.5 eV of the Fermi level the density of states, per eV and atom and averaged over about 0.1 eV, is highest (0.94) at −0.60 eV. It stays above half of that from −0.83 to −0.33 eV. Within 1.5 eV of the Fermi level it is lowest (0.043) at +0.65 eV."]}, "run_times": {"this_property": ["Our DFT code, r²SCAN single point with density of states (26 atoms, 108 k-points, 605-point k-mesh for the density of states): 32 s on 16 vCPUs (AMD EPYC)."]}}